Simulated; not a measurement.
{"formula": "LuCmV2O8", "space_group": "I-4m2", "property": "magnetic ground state among collinear orders", "method": {"name": "r²SCAN", "program": "dft", "known_error": "On compounds of Ce, Yb and the actinides in our tests, it told rightly whether a magnet has a net moment or is an antiferromagnet in 29 of 41, and gave moments to 30 of 43 that have no magnetic order."}, "notes": ["The moments are spins alone, and a site's is that within a sphere whose radius is about 0.4 of its atom's shortest bond.", "A label such as V1 counts that element's sites, in the structure's order.", "The values with spin–orbit coupling rest on a further run, with no atom moved and the spins started along c. All the others leave it out.", "Nearly all the compounds of Cm from which the hull is built are copies of like elements' compounds, so a missing competing phase is likelier than usual.", "The gap in r²SCAN is typically 20 to 30% too narrow, by our tests.", "With spin–orbit coupling a gap in r²SCAN is usually too narrow, so it needn't be nearer the real one than the gap without."], "caution": "Some of these results are doubtful; see the notes after them.", "values": {"magnetic_order": "ferromagnetic", "kind_of_order_is_decided_in_this_method": false, "net_moment_μB_per_formula_unit": 7.0, "magnetisation_T": 0.5, "site_moments_μB": {"Cm": 6.38, "V1": 0.04}, "with_spin_orbit": {"sizes_of_spin_moments_μB": {"Cm": 6.2}, "net_spin_moment_μB_per_formula_unit": 6.83}, "without_it_on_the_same_k_points": {"sizes_of_spin_moments_μB": {"Cm": 6.38}, "net_spin_moment_μB_per_formula_unit": 7.0}, "list_of_orders": [{"order": "spins opposed in half of the Cm–Cm pairs at 5.97 Å, all at 6.31 Å and all at 7.16 Å", "energy_meV_per_magnetic_atom": -0.3}, {"order": "spins opposed in half of the Cm–Cm pairs at 5.97 Å, none at 6.31 Å and all at 7.16 Å", "energy_meV_per_magnetic_atom": -0.2}, {"order": "spins opposed in half of the Cm–Cm pairs at 5.97 Å, all at 6.31 Å and half at 7.16 Å", "energy_meV_per_magnetic_atom": -0.2}, {"order": "spins opposed in all of the Cm–Cm pairs at 5.97 Å, none at 6.31 Å and none at 7.16 Å", "energy_meV_per_magnetic_atom": -0.1}, {"order": "parallel spins", "energy_meV_per_magnetic_atom": 0}]}, "structure": {"cell": {"a": 7.163, "c": 6.307}, "sites": [["Lu", "2a", 0, 0, 0], ["Cm", "2c", 0, 0.5, 0.25], ["V", "2b", 0, 0, 0.5], ["V", "2d", 0, 0.5, 0.75], ["O", "8i", 0.1798, 0, 0.6773], ["O", "8i", 0.312, 0, 0.0822]], "relaxed_in": "r²SCAN", "starting_structure": "a guess, made by putting other elements into another crystal's structure, with its cell estimated from like compounds, by learned potentials and a fit to DFT's volumes"}, "ground_state": {"method": "r²SCAN", "program": "dft", "energy_above_hull_meV_per_atom": 12}, "notes_on_the_results": {"notes": ["By their coarse meshes of k-points, the list's energies can be several meV off.", "The lowest orders that were compared lie within 1 meV per magnetic atom of each other, so in this method the crystal would order only below about 10 K, if at all, unless other pairs of spins couple more strongly.", "The magnetic order is undecided, since the lowest states are too close to rank with confidence. One of them has opposed spins and no net moment, and the values are for another.", "No state is clearly lower than this one, of those found from five collinear starts. The list's distances and energies, per Cm, are from rougher runs with fewer k-points, on the structure relaxed from parallel spins. With the full k-points, and relaxed only where that promised a gain, the best other state lies 0.3 meV per Cm lower. That is so slight that parallel spins are shown by convention. The gap depends on the order: in r²SCAN and on the same k-points, another state, with opposed spins and no net moment, has a gap that is 0.11 eV wider."]}}